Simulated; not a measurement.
{"formula": "Ba5NbN5", "space_group": "Pbcm", "property": "elastic stiffness", "method": {"name": "r²SCAN, from the stresses under strains of about 1% with the atoms relaxed, at 0 K", "program": "dft", "known_error": "In our tests of r²SCAN on semiconductors and insulators without moments, the bulk modulus was typically 6% from the measured one (167 crystals), and the shear modulus 4%, mostly too high (57)."}, "notes": ["The constants are the independent ones, in Voigt's notation, with x along a and y in the plane of a and b.", "The first three moduli are a polycrystal's, as Hill's means of Reuss's and Voigt's bounds, and they give the sound speeds and the Debye temperature. The hydrostatic bulk modulus is a single crystal's, in the limit of zero pressure. The minimum conductivity is Cahill's estimate of what vibrations alone would carry in the same solid fully disordered, at high temperature, and isn't the crystal's.", "An elastically stable crystal can still have unstable vibrations.", "The remaining notes are on the crystal's structure and ground state.", "The gap in r²SCAN is typically 20 to 30% too narrow, by our tests."], "values": {"bulk_modulus_GPa": 66.2, "shear_modulus_GPa": 23.3, "young_modulus_GPa": 62.5, "poisson_ratio": 0.34, "elastically_stable": true, "elastic_constants_GPa": {"C11": 108, "C12": 43.2, "C13": 51.4, "C22": 105, "C23": 49.4, "C33": 95.1, "C44": 21.2, "C55": 25.6, "C66": 17.2}, "density_g_per_cm3": 5.77, "hydrostatic_bulk_modulus_GPa": 66.2, "bulk_modulus_bounds_GPa": [66.2, 66.2], "shear_modulus_bounds_GPa": [22.8, 23.8], "universal_anisotropy_index": 0.2, "bulk_over_shear_modulus": 2.84, "young_moduli_along_x_y_z_GPa": [76.8, 76.1, 61.2], "linear_compressibilities_along_x_y_z_per_TPa": [4.69, 5.07, 5.35], "longitudinal_sound_speed_km_per_s": 4.1, "transverse_sound_speed_km_per_s": 2.01, "mean_sound_speed_km_per_s": 2.26, "debye_temperature_K": 239, "minimum_lattice_thermal_conductivity_W_per_m_K": 0.57}, "structure": {"cell": {"a": 6.752, "b": 18.856, "c": 7.676}, "sites": [["Ba", "4c", 0.0381, 0.25, 0], ["Ba", "4d", 0.1914, 0.0793, 0.25], ["Ba", "4d", 0.4943, 0.2342, 0.25], ["Ba", "8e", 0.278, 0.5728, 0.0077], ["Nb", "4d", 0.2846, 0.409, 0.25], ["N", "4d", 0.0216, 0.4553, 0.25], ["N", "4d", 0.1563, 0.6825, 0.25], ["N", "4d", 0.4808, 0.485, 0.25], ["N", "8e", 0.3467, 0.1491, 0.5421]], "relaxed_in": "r²SCAN", "starting_structure": "a guess, made by putting other elements into another crystal's structure, and relaxing or resizing it with learned potentials"}, "ground_state": {"method": "r²SCAN", "program": "dft", "energy_above_hull_meV_per_atom": 2, "magnetic_order": "none"}, "run_times": {"this_property": ["r²SCAN relaxation in a fixed cell for the elastic constants, 7 runs (44 atoms, 24 k-points): from 38 s (3 steps) to 96 s (5 steps) on 16 vCPUs (Intel Xeon), summing to 8.5 min."]}}